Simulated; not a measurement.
{"material": "Cm InGa₃N₄(010) [wurtzite (11-20)] on F-43m AlP(100)", "family": "junctions of semiconductors and insulators", "design": {"substrate": "AlP", "film": "InGa3N4", "fit": 1}, "method": "One abrupt interface between two stoichiometric slabs in vacuum, at 0 K, with the film strained to the substrate. Indices are on the axes of each space group's standard setting. Each crystal was relaxed beforehand in r²SCAN+rVV10 in VASP. The learned potential PET-MAD ranked its faces and endings, and with D3 chose the arrangement, and but for magnetic metals and some other magnets set the film's thinning and inner displacements and each slab's far face, which DFT holds as they are. r²SCAN+rVV10 in our DFT code (PAW, 480 eV, dipole correction) relaxed up to 6 Å on each side of the interface, and the same atoms of each slab alone, for up to three pairs of endings. The values are those of the pair with the highest work of separation less the cost of its two cuts, which is the potential's less what the bare slabs gain in DFT. Band edges are those of the unstrained bulk crystals in HSE06, plus any spin–orbit shift from r²SCAN in VASP, lined up by the atoms' potentials in each slab's middle, and followed to the interface along any field there.", "check_against_measurements": {"summary": "The valence offsets were compared with published measurements on 103 pairs, whatever face was measured, and the conduction offsets on 40, many of them derived from measured gaps. They were 0.91 and 0.93 eV off (root mean square). Half of the valence offsets were within 0.38 eV, but 19 missed by over 1 eV, and the worst by 3.9 eV. Sorted afterwards, those with a face that is said to be made neutral by a partly filled plane, or with a warning of a field, did no better than predicting no change, and those with a gap of over 6 eV were about 1.2 eV off. The work and the dipole are unchecked. About a fifth of the library was added after this comparison: most of its magnets, ordered alloys and semimetals, every crystal of over 24 atoms, and those with Pr, Nd or a noble gas.", "properties": {"valence offset": {"bar": "missed, with a mean error in a change of 0.92 eV, against a bar of 0.35 and 1.76 for predicting no change", "least_change_taken_as_resolved": "0.95 eV"}, "conduction offset": {"bar": "missed, with a mean error in a change of 0.70 eV, against a bar of 0.35 and 1.42 for predicting no change", "least_change_taken_as_resolved": "0.95 eV"}}}, "known_limit": "Our DFT code often warns that a k-mesh, which is shifted off Γ, lacks the crystal's symmetry. For 107 bulk crystals with that warning, the HSE06 gaps were within 0.1 eV of VASP's. Its effect on the slabs is untested.", "warnings": ["InGa₃N₄ is a small ordered cell, which stands for a crystal whose mixed atoms are usually disordered. Its gap and band edges may differ from a random one's by a few tenths of an eV.", "Nothing tests how far the two crystals would react in time, or whether this interface could be grown. Other faces, endings or oxygen contents can give very different values."], "caution": "Some of these results are doubtful; see the notes after them.", "substrate": {"formula": "AlP", "space_group": "F-43m", "lattice_lengths_A": [5.464, 5.464, 5.464], "face": "(100)", "cells_in_the_ending": 2, "outer_planes_before_relaxing": "Al, P₂ at 1.4 Å, Al₂ at 2.7 Å", "on_the_relaxed_bare_face": "each element's outermost atom lies at a depth of 0.0 Å for Al and 0.0 Å for P", "hse06_gap_eV": 2.27, "r2scan_rvv10_gap_without_spin_orbit_coupling_eV": 1.86, "spin_orbit_coupling_included": false, "bare_ionisation_energy_eV": 6.11, "bare_electron_affinity_eV": 3.85}, "film": {"formula": "InGa3N4", "space_group": "Cm", "lattice_lengths_A": [12.058, 3.263, 5.677], "face": "(010)", "cells_in_the_ending": 1, "outer_planes_before_relaxing": "InGa₃N₄, InGa₃N₄ at 1.6 Å", "on_the_relaxed_bare_face": "each element's outermost atom lies at a depth of 0.0 Å for N, 0.1 Å for In and 0.4 Å for Ga", "note": "The lattice lengths are the unstrained crystal's, and the bare levels the strained film's.", "hse06_gap_eV": 2.19, "r2scan_rvv10_gap_without_spin_orbit_coupling_eV": 1.36, "spin_orbit_coupling_included": true, "bare_ionisation_energy_eV": 6.18, "bare_electron_affinity_eV": 3.99}, "fit": "1 cell of InGa₃N₄(010) on 4 of AlP(100), with [001] along [001], in 59.7 Å² and 168 atoms; the film is strained by +2.5% and −3.8% in the plane and +0.9% along its normal", "values": {"valence_offset_eV": -0.32, "conduction_offset_eV": -0.4, "work_of_separation_J_per_m2": 2.2, "shortest_distance_across_A": 1.85, "interface_dipole_eV": -0.25, "alignment": "staggered (type II), with the lower conduction edge in InGa₃N₄ and the higher valence edge in AlP"}, "standard_errors": {"work_of_separation_J_per_m2": 0.14, "valence_offset_eV": 0.26, "conduction_offset_eV": 0.26, "interface_dipole_eV": 0.89}, "definitions": {"valence_offset_eV": "The film's valence edge less the substrate's.", "conduction_offset_eV": "The film's conduction edge less the substrate's.", "work_of_separation_J_per_m2": "The energy to part the interface into two relaxed slabs, with the film still strained.", "shortest_distance_across_A": "The shortest distance between an atom of the substrate and one of the film.", "interface_dipole_eV": "How far joining raises the film's levels against the substrate's, from where a common vacuum level puts them.", "standard_errors": "Rough allowances for tied endings, a field in a slab, charge in r²SCAN's bands or a semimetal's gap on the k-mesh. They aren't statistical, and leave out the method's own error."}, "search": ["the learned potential PET-MAD, with D3's dispersion, relaxed 32 placings of 2 pairs of endings, and has a work of separation of 2.12 J/m² for this one", "AlP(100) is made neutral by a partly filled outer plane, and ends, before relaxing and in 2 cells of its face, in Al, P₂ at 1.4 Å, Al₂ at 2.7 Å", "InGa₃N₄ ends, before relaxing and in one cell of its face, in InGa₃N₄, InGa₃N₄ at 1.6 Å", "InGa₃N₄'s indices are on its ordered cell's axes, and its (010) is the (11-20) face of its parent wurtzite"], "other_endings": ["in the same DFT with AlP ending in P, Al₂ at 1.4 Å, P₂ at 2.7 Å, which ranks 0.02 J/m² behind: valence offset −0.84 eV, conduction offset −0.92 eV, dipole −2.04 eV and work of separation 2.49 J/m², with a bare ionisation energy of 7.37 eV for AlP and N–Al nearest across (its joined cell's furthest atom, of N, moved 1.52 Å; less sure, for states deep in a bare slab's gap and a rearranged joined cell)", "another pair of endings ties with the first, in this ranking or in the potential's alone, so its values could have come first"], "bonding": "shortest distance across 1.85 Å (N–Al, the film's atom first); contacts within 1.17 times their covalent radii and 0.7 Å of both atoms' shortest: N–Al 5.0 per nm² at 1.85–2.07 Å, Ga–P 5.0 per nm² at 2.37–2.57 Å, In–P 1.7 per nm² at 2.45 Å, Ga–Al 1.7 per nm² at 2.66 Å", "structure": {"cell_A": [[3.863, 3.863, 0.0], [-7.727, 7.727, 0.0], [0.0, 0.0, 53.76]], "symbols": "Al P P Al Al P P Al Al P P Al Al P P Al Al P P Al Al P P Al Al P P Al Al P P Al Al P P Al Al P P Al Al P P Al Al P P Al Al P P Al Al P P Al In Ga Ga Ga N N N N In Ga Ga Ga N N N N In Ga Ga Ga N N N N In Ga Ga Ga N N N N In Ga Ga Ga N N N N In Ga Ga Ga N N N N In Ga Ga Ga N N N N In Ga Ga Ga N N N N In Ga Ga Ga N N N N In Ga Ga Ga N N N N In Ga Ga Ga N N N N In Ga Ga Ga N N N N In Ga Ga Ga N N N N In Ga Ga Ga N N N N", "substrate_atoms": 56, "positions_from_the_learned_potential_A": [[-5.79, 9.66, 6.78], [-1.93, 3.62, 6.76], [1.93, 4.12, 6.76], [-7.73, 7.73, 8.16], [-0.0, 3.86, 8.17], [-0.02, 5.79, 9.55], [0.02, 1.93, 9.56], [-1.93, 5.8, 10.93], [1.93, 5.79, 10.91], [-1.93, 3.86, 12.28], [1.93, 3.86, 12.28], [-3.86, 3.86, 13.65], [0.0, 3.86, 13.65], [0.0, 5.8, 15.02], [0.0, 1.93, 15.02], [1.93, 1.93, 16.38], [-1.93, 1.93, 16.38], [-1.93, 3.86, 17.75], [1.93, 3.86, 17.75], [-3.86, 3.88, 19.1], [0.0, 3.87, 19.1], [0.04, 5.81, 20.46], [0.06, 1.92, 20.43], [-1.98, 5.88, 21.71], [-1.82, 1.86, 21.78], [-1.9, 3.91, 22.95], [2.01, 3.87, 23.24], [-0.01, 4.78, 23.85], [-1.93, 5.8, 6.78], [-5.79, 7.48, 6.76], [-1.93, 7.98, 6.76], [-3.86, 3.86, 8.16], [-3.86, 7.72, 8.17], [-3.88, 9.66, 9.55], [-3.85, 5.79, 9.56], [-5.79, 9.66, 10.93], [-1.93, 9.66, 10.91], [-5.8, 7.73, 12.28], [-1.93, 7.73, 12.28], [-7.73, 7.73, 13.65], [-3.86, 7.73, 13.65], [-3.86, 9.66, 15.02], [-3.86, 5.8, 15.02], [-1.93, 5.8, 16.38], [-5.8, 5.8, 16.38], [-5.8, 7.73, 17.75], [-1.93, 7.73, 17.75], [-3.85, 11.55, 19.12], [-3.88, 7.75, 19.12], [-3.88, 9.64, 20.54], [-3.95, 5.82, 20.45], [1.89, 1.93, 21.92], [-1.96, 9.58, 21.94], [-5.84, 7.69, 23.22], [-1.79, 7.6, 23.28], [-3.87, 7.57, 24.37], [-4.75, 9.65, 46.86], [-0.06, 2.79, 46.55], [-0.98, 5.67, 46.59], [-3.96, 6.63, 46.52], [1.65, 3.47, 46.8], [-1.46, 3.92, 47.0], [-2.16, 7.1, 46.67], [-5.42, 7.69, 46.85], [-2.72, 3.83, 45.3], [-2.02, 8.31, 45.17], [-6.51, 7.67, 45.24], [1.83, 4.51, 45.19], [-4.2, 5.35, 45.12], [-3.34, 9.75, 45.28], [-0.22, 1.41, 45.18], [0.31, 5.78, 45.17], [-4.6, 9.67, 43.57], [-0.09, 2.53, 43.5], [-0.76, 5.73, 43.52], [-4.02, 6.45, 43.49], [1.61, 3.46, 43.52], [-1.44, 3.93, 43.59], [-2.18, 7.18, 43.51], [-5.5, 7.75, 43.55], [-2.69, 3.88, 41.9], [-2.03, 8.29, 41.9], [-6.54, 7.67, 41.9], [1.77, 4.51, 41.9], [-4.2, 5.39, 41.9], [-3.33, 9.74, 41.9], [-0.25, 1.38, 41.9], [0.3, 5.83, 41.9], [-4.62, 9.67, 40.25], [-0.09, 2.5, 40.25], [-0.75, 5.74, 40.25], [-4.03, 6.44, 40.25], [1.59, 3.46, 40.25], [-1.4, 3.94, 40.25], [-2.18, 7.18, 40.25], [-5.5, 7.76, 40.25], [-2.69, 3.88, 38.6], [-2.03, 8.29, 38.6], [-6.54, 7.67, 38.6], [1.77, 4.51, 38.6], [-4.2, 5.39, 38.6], [-3.33, 9.74, 38.6], [-0.25, 1.38, 38.6], [0.3, 5.83, 38.6], [-4.62, 9.67, 36.96], [-0.09, 2.5, 36.96], [-0.75, 5.74, 36.96], [-4.03, 6.44, 36.96], [1.59, 3.46, 36.96], [-1.4, 3.94, 36.96], [-2.18, 7.18, 36.96], [-5.5, 7.76, 36.95], [-2.69, 3.88, 35.31], [-2.03, 8.29, 35.31], [-6.54, 7.67, 35.31], [1.77, 4.51, 35.31], [-4.2, 5.39, 35.31], [-3.33, 9.74, 35.31], [-0.25, 1.38, 35.31], [0.3, 5.83, 35.31], [-4.62, 9.67, 33.66], [-0.09, 2.5, 33.66], [-0.75, 5.74, 33.66], [-4.03, 6.44, 33.66], [1.59, 3.46, 33.66], [-1.4, 3.94, 33.66], [-2.18, 7.18, 33.66], [-5.5, 7.76, 33.66], [-2.69, 3.88, 32.02], [-2.03, 8.29, 32.01], [-6.54, 7.67, 32.01], [1.77, 4.51, 32.02], [-4.2, 5.39, 32.02], [-3.33, 9.74, 32.01], [-0.25, 1.38, 32.02], [0.3, 5.83, 32.01], [-4.62, 9.67, 30.37], [-0.09, 2.5, 30.37], [-0.75, 5.74, 30.37], [-4.03, 6.44, 30.37], [1.59, 3.46, 30.37], [-1.4, 3.94, 30.37], [-2.18, 7.18, 30.37], [-5.5, 7.76, 30.37], [-2.66, 3.85, 28.68], [-1.99, 8.34, 28.77], [-6.58, 7.65, 28.71], [1.79, 4.5, 28.76], [-4.14, 5.41, 28.74], [-3.38, 9.7, 28.67], [-0.26, 1.39, 28.78], [0.3, 5.8, 28.7], [-4.7, 9.58, 27.0], [-0.1, 2.49, 27.12], [-0.73, 5.7, 27.05], [-3.91, 6.54, 27.19], [1.58, 3.41, 27.15], [-1.48, 3.93, 26.92], [-2.01, 7.26, 27.11], [-5.55, 7.64, 27.04], [-2.8, 3.94, 25.22], [-1.77, 8.59, 25.64], [-6.77, 7.52, 25.4], [1.94, 4.56, 25.64], [-4.03, 5.77, 25.44], [-3.47, 9.35, 25.29], [-0.18, 1.27, 25.7], [0.35, 5.73, 25.41]], "relaxed_positions_A": [[-5.79, 9.66, 6.78], [-1.93, 3.62, 6.76], [1.93, 4.12, 6.76], [-7.73, 7.73, 8.16], [-0.0, 3.86, 8.17], [-0.02, 5.79, 9.55], [0.02, 1.93, 9.56], [-1.93, 5.8, 10.93], [1.93, 5.79, 10.91], [-1.93, 3.86, 12.28], [1.93, 3.86, 12.28], [-3.86, 3.86, 13.65], [0.0, 3.86, 13.65], [0.0, 5.8, 15.02], [0.0, 1.93, 15.02], [1.93, 1.93, 16.38], [-1.93, 1.93, 16.38], [-1.93, 3.86, 17.75], [1.93, 3.86, 17.75], [-3.86, 3.88, 19.1], [0.0, 3.87, 19.1], [0.04, 5.81, 20.46], [0.07, 1.91, 20.43], [-1.99, 5.87, 21.71], [-1.81, 1.86, 21.79], [-1.9, 3.91, 22.95], [1.95, 3.89, 23.26], [-0.05, 4.88, 23.86], [-1.93, 5.8, 6.78], [-5.79, 7.48, 6.76], [-1.93, 7.98, 6.76], [-3.86, 3.86, 8.16], [-3.86, 7.72, 8.17], [-3.88, 9.66, 9.55], [-3.85, 5.79, 9.56], [-5.79, 9.66, 10.93], [-1.93, 9.66, 10.91], [-5.8, 7.73, 12.28], [-1.93, 7.73, 12.28], [-7.73, 7.73, 13.65], [-3.86, 7.73, 13.65], [-3.86, 9.66, 15.02], [-3.86, 5.8, 15.02], [-1.93, 5.8, 16.38], [-5.8, 5.8, 16.38], [-5.8, 7.73, 17.75], [-1.93, 7.73, 17.75], [-3.85, 11.54, 19.13], [-3.88, 7.75, 19.12], [-3.88, 9.64, 20.56], [-3.96, 5.81, 20.45], [1.89, 1.92, 21.94], [-1.96, 9.56, 21.97], [-5.84, 7.68, 23.24], [-1.77, 7.57, 23.3], [-3.86, 7.55, 24.4], [-4.74, 9.65, 46.87], [-0.06, 2.79, 46.57], [-0.97, 5.67, 46.61], [-3.95, 6.63, 46.53], [1.65, 3.48, 46.81], [-1.45, 3.92, 47.02], [-2.15, 7.1, 46.68], [-5.42, 7.7, 46.87], [-2.71, 3.83, 45.32], [-2.01, 8.31, 45.18], [-6.5, 7.68, 45.25], [1.83, 4.51, 45.21], [-4.19, 5.35, 45.13], [-3.34, 9.75, 45.29], [-0.21, 1.41, 45.19], [0.32, 5.78, 45.18], [-4.6, 9.68, 43.58], [-0.08, 2.53, 43.52], [-0.76, 5.73, 43.53], [-4.01, 6.45, 43.51], [1.62, 3.47, 43.54], [-1.43, 3.93, 43.6], [-2.18, 7.19, 43.52], [-5.49, 7.76, 43.56], [-2.68, 3.88, 41.91], [-2.02, 8.3, 41.91], [-6.54, 7.68, 41.91], [1.77, 4.51, 41.91], [-4.19, 5.39, 41.91], [-3.33, 9.74, 41.91], [-0.24, 1.38, 41.91], [0.3, 5.83, 41.91], [-4.61, 9.68, 40.26], [-0.09, 2.5, 40.26], [-0.74, 5.75, 40.26], [-4.02, 6.44, 40.26], [1.6, 3.46, 40.26], [-1.4, 3.94, 40.26], [-2.17, 7.18, 40.26], [-5.49, 7.76, 40.26], [-2.68, 3.88, 38.61], [-2.02, 8.3, 38.61], [-6.54, 7.68, 38.61], [1.77, 4.51, 38.61], [-4.19, 5.39, 38.61], [-3.33, 9.74, 38.61], [-0.24, 1.38, 38.61], [0.3, 5.83, 38.61], [-4.61, 9.68, 36.97], [-0.09, 2.5, 36.97], [-0.74, 5.75, 36.97], [-4.02, 6.44, 36.97], [1.6, 3.46, 36.97], [-1.4, 3.94, 36.97], [-2.17, 7.18, 36.97], [-5.49, 7.76, 36.97], [-2.68, 3.88, 35.32], [-2.02, 8.3, 35.32], [-6.54, 7.68, 35.32], [1.77, 4.51, 35.32], [-4.19, 5.39, 35.32], [-3.33, 9.74, 35.32], [-0.24, 1.38, 35.32], [0.3, 5.83, 35.32], [-4.61, 9.68, 33.67], [-0.09, 2.5, 33.67], [-0.74, 5.75, 33.67], [-4.02, 6.44, 33.67], [1.6, 3.46, 33.67], [-1.4, 3.94, 33.67], [-2.17, 7.18, 33.67], [-5.49, 7.76, 33.67], [-2.68, 3.88, 32.03], [-2.02, 8.3, 32.03], [-6.54, 7.68, 32.03], [1.77, 4.51, 32.03], [-4.19, 5.39, 32.03], [-3.33, 9.74, 32.03], [-0.24, 1.38, 32.03], [0.3, 5.83, 32.03], [-4.61, 9.68, 30.38], [-0.09, 2.5, 30.38], [-0.74, 5.75, 30.38], [-4.02, 6.44, 30.38], [1.6, 3.46, 30.38], [-1.4, 3.94, 30.38], [-2.17, 7.18, 30.38], [-5.49, 7.76, 30.38], [-2.66, 3.85, 28.69], [-1.98, 8.35, 28.78], [-6.57, 7.65, 28.72], [1.79, 4.5, 28.76], [-4.13, 5.41, 28.76], [-3.38, 9.7, 28.68], [-0.25, 1.39, 28.8], [0.31, 5.8, 28.72], [-4.69, 9.58, 27.0], [-0.1, 2.49, 27.13], [-0.72, 5.71, 27.07], [-3.9, 6.55, 27.21], [1.59, 3.42, 27.16], [-1.47, 3.94, 26.94], [-2.01, 7.26, 27.13], [-5.55, 7.64, 27.06], [-2.78, 3.95, 25.24], [-1.76, 8.59, 25.65], [-6.77, 7.53, 25.41], [1.94, 4.56, 25.63], [-4.02, 5.77, 25.45], [-3.47, 9.33, 25.28], [-0.18, 1.27, 25.71], [0.36, 5.75, 25.44]], "largest_force_eV_per_A": 0.045}, "notes_on_the_results": {"warnings": ["AlP's bare levels, and so the dipole, are those of its partly filled plane, and may be far from a real surface's. So may the line-up, where the crystals hardly bond.", "The joined cell has rearranged, moving an atom of Al in AlP by 1.3 Å, and another search could end elsewhere.", "Alone, the slab of AlP has rearranged, moving an atom of Al by 1.3 Å. Its bare levels are that slab's, and the work is measured against it."]}, "run_times": ["structure search with the learned potential PET-MAD and D3 (168 atoms): 351 s on 16 vCPUs (AMD EPYC).", "r²SCAN+rVV10 potentials and edges of a bulk crystal in our DFT code, 2 runs (2 to 8 atoms): 12 to 13 s each on 16 vCPUs (AMD EPYC).", "HSE06 band edges of a bulk crystal in our DFT code, 2 runs (2 to 8 atoms): 4 to 9 s each on 16 vCPUs (AMD EPYC, Intel Xeon).", "r²SCAN+rVV10 relaxation of a slab in our DFT code, 5 runs (56 to 168 atoms): 49 to 445 s each on 16 vCPUs (AMD EPYC).", "r²SCAN+rVV10 single point of a slab in our DFT code, 5 runs (56 to 168 atoms): 15 to 182 s each on 16 vCPUs (AMD EPYC)."]}